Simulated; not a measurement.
{"series": "Adsorption of SiHMe3 on monoclinic ZrO₂(-111)", "what_changes": "how the surface is ended", "about": "These values are gathered from the members' own records, and the series may have further members that aren't given here. A pair of members is compared in the methods that have both. The methods disagree on it if two put it in opposite orders, each by more than any stated margin, and it's otherwise too close to tell if one is within that margin. Signs are counted likewise. A percentage is null where the mean size is within the margin. Agreement between methods doesn't show that they're right.", "quantities": [{"quantity": "adsorption energy, in eV", "methods_and_checks": ["Plane-wave PAW DFT, with one adsorbate in a periodic slab's cell. A learned potential proposed the poses, r²SCAN+rVV10 relaxed the best, and the other functionals took its lowest structure, which they relaxed again on metals and left as it was elsewhere, so another form may be lower in them. Each value is for the lowest structure found in which the adsorbate stays whole, counted from the clean slab and the free adsorbate, and is negative for binding. A member that reacted in every start, or in effect in its lowest structure, is missing. Reactions weren't searched for and no barrier was calculated, so a member with no remark on a lower product may be only metastable too. Members can also differ in their cell, as each one's coverage shows, and unlike surfaces in their slab's thickness and in how fully they're ended."], "members": [{"member": "bare monoclinic ZrO₂(-111)", "note": "0.8 per nm²; H bonded to the surface's Zr at 2.21 Å; the search also met a lower product of a reaction, at -1.43 eV in r²SCAN+rVV10; its class is unchecked against measurements", "r²SCAN+rVV10": -0.87, "rev-vdW-DF2": -0.73, "RPBE-D3": -0.79, "HSE06-D3": -1.03, "ωB97M-V": -0.92}, {"member": "fluorinated monoclinic ZrO₂(-111), with 18.0 F per nm²", "note": "0.8 per nm²; H bonded to the surface's Zr at 2.18 Å, with 1 Zr–F bond of the slab opened; counted from a metastable form of the clean slab; its class is unchecked against measurements", "r²SCAN+rVV10": -0.8, "rev-vdW-DF2": -0.69, "RPBE-D3": -0.68, "HSE06-D3": -0.98, "ωB97M-V": -0.83}, {"member": "hydroxylated monoclinic ZrO₂(-111), with 4.5 bridging OH per nm²", "note": "0.8 per nm²; H bonded to the surface's Zr at 2.26 Å; its class is unchecked against measurements", "r²SCAN+rVV10": -0.7, "rev-vdW-DF2": -0.6, "RPBE-D3": -0.69, "HSE06-D3": -0.87, "ωB97M-V": -0.75}], "agreement": {"margin": 0.05, "all methods": {"on_each_member's_sign": {"agree": 3, "disagree": 0}, "on_each_pair's_order": {"agree": 1, "disagree": 0, "too_close_to_tell": 2}}, "rev-vdW-DF2 against r²SCAN+rVV10": {"on_each_member's_sign": {"agree": 3, "disagree": 0}, "on_each_pair's_order": {"agree": 2, "disagree": 0, "too_close_to_tell": 1}, "mean_difference": 0.117, "mean_absolute_difference_as_percent_of_the_mean_size": 14.8, "mean_absolute_difference_in_changes_between_members_as_percent_of_their_mean_size": 23.5}, "RPBE-D3 against r²SCAN+rVV10": {"on_each_member's_sign": {"agree": 3, "disagree": 0}, "on_each_pair's_order": {"agree": 2, "disagree": 0, "too_close_to_tell": 1}, "mean_difference": 0.07, "mean_absolute_difference_as_percent_of_the_mean_size": 8.9, "mean_absolute_difference_in_changes_between_members_as_percent_of_their_mean_size": 64.7}, "HSE06-D3 against r²SCAN+rVV10": {"on_each_member's_sign": {"agree": 3, "disagree": 0}, "on_each_pair's_order": {"agree": 2, "disagree": 0, "too_close_to_tell": 1}, "mean_difference": -0.17, "mean_absolute_difference_as_percent_of_the_mean_size": 21.5, "mean_absolute_difference_in_changes_between_members_as_percent_of_their_mean_size": 11.8}, "ωB97M-V against r²SCAN+rVV10": {"on_each_member's_sign": {"agree": 3, "disagree": 0}, "on_each_pair's_order": {"agree": 3, "disagree": 0}, "mean_difference": -0.0433, "mean_absolute_difference_as_percent_of_the_mean_size": 5.5, "mean_absolute_difference_in_changes_between_members_as_percent_of_their_mean_size": 11.8}}}]}